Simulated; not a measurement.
{"series": "The head-to-tail 90° wall on (101), in PbTiO₃, on its own relaxed lattice, with a defect at (0.5, 0.5, 0) of the non-polar parent's cell, in a supercell of 260 sites", "what_changes": "the defect", "about": "These values are gathered from the members' own records, and the series may have further members that aren't given here. A pair of members is compared in the methods that have both. The methods disagree on it if two put it in opposite orders, each by more than any stated margin, and it's otherwise too close to tell if one is within that margin. Signs are counted likewise. A percentage is null where the mean size is within the margin. Agreement between methods doesn't show that they're right.", "quantities": [{"quantity": "the defect's binding energy to the wall, in eV", "methods_and_checks": ["Plane-wave PAW DFT at 0 K in the DFT code. The structures are r²SCAN+rVV10's, and the other methods are single points on those. No measured binding energy was found. In cells of 1.5 to 2.25 times the area, those of 54 cases in wurtzites changed on average by 7% of their mean size (one more took another form), three in PbTiO₃ by 27% and nine in HfO₂ by 23%."], "members": [{"member": "F in place of O, with a charge of +1", "note": "The potential steps by 0.14 V at the wall, and the periodic cell distorts that, which can move this charged defect's energies by about 0.07 eV.", "r²SCAN+rVV10": 0.224, "r²SCAN": 0.228, "PBEsol": 0.188, "LDA": 0.178, "HSE06": 0.24}, {"member": "N in place of O, with a charge of −1", "note": "The potential steps by 0.14 V at the wall, and the periodic cell distorts that, which can move this charged defect's energies by about 0.07 eV.", "r²SCAN+rVV10": 0.009, "r²SCAN": 0.009, "PBEsol": 0.006, "LDA": -0.003, "HSE06": 0.039}, {"member": "a proton bound to O, with a charge of +1", "note": "The potential steps by 0.14 V at the wall, and the periodic cell distorts that, which can move this charged defect's energies by about 0.07 eV.", "r²SCAN+rVV10": 0.132, "r²SCAN": 0.135, "PBEsol": 0.13, "LDA": 0.137, "HSE06": 0.137}, {"member": "a vacancy of O, with a charge of +2", "note": "The potential steps by 0.14 V at the wall, and the periodic cell distorts that, which can move this charged defect's energies by about 0.14 eV.", "r²SCAN+rVV10": 0.164, "r²SCAN": 0.17, "PBEsol": 0.147, "LDA": 0.092, "HSE06": 0.182}], "agreement": {"margin": 0.02, "all methods": {"on_each_member's_sign": {"agree": 3, "disagree": 0, "too_close_to_tell": 1}, "on_each_pair's_order": {"agree": 5, "disagree": 1}}, "r²SCAN against r²SCAN+rVV10": {"on_each_member's_sign": {"agree": 3, "disagree": 0, "too_close_to_tell": 1}, "on_each_pair's_order": {"agree": 6, "disagree": 0}, "mean_difference": 0.00325, "mean_absolute_difference_as_percent_of_the_mean_size": 2.5, "mean_absolute_difference_in_changes_between_members_as_percent_of_their_mean_size": 2.8}, "PBEsol against r²SCAN+rVV10": {"on_each_member's_sign": {"agree": 3, "disagree": 0, "too_close_to_tell": 1}, "on_each_pair's_order": {"agree": 5, "disagree": 0, "too_close_to_tell": 1}, "mean_difference": -0.0145, "mean_absolute_difference_as_percent_of_the_mean_size": 11.0, "mean_absolute_difference_in_changes_between_members_as_percent_of_their_mean_size": 17.1}, "LDA against r²SCAN+rVV10": {"on_each_member's_sign": {"agree": 3, "disagree": 0, "too_close_to_tell": 1}, "on_each_pair's_order": {"agree": 5, "disagree": 1}, "mean_difference": -0.0313, "mean_absolute_difference_as_percent_of_the_mean_size": 25.5, "mean_absolute_difference_in_changes_between_members_as_percent_of_their_mean_size": 39.1}, "HSE06 against r²SCAN+rVV10": {"on_each_member's_sign": {"agree": 3, "disagree": 0, "too_close_to_tell": 1}, "on_each_pair's_order": {"agree": 6, "disagree": 0}, "mean_difference": 0.0172, "mean_absolute_difference_as_percent_of_the_mean_size": 13.0, "mean_absolute_difference_in_changes_between_members_as_percent_of_their_mean_size": 11.4}}}, {"quantity": "the highest climb to pass the defect, in the harder direction, less the clean wall's barrier, in eV", "methods_and_checks": ["Plane-wave PAW DFT at 0 K in the DFT code. The structures are r²SCAN+rVV10's, and the other methods are single points on those. These barriers are for a periodic cell, and none has been checked against a measurement. In AlN eight defects' effects on one changed by 100% of their mean size, on average, in a cell of twice the area."], "members": [{"member": "F in place of O, with a charge of +1", "note": "The potential steps by 0.14 V at the wall, and the periodic cell distorts that, which can move this charged defect's energies by about 0.07 eV.", "r²SCAN+rVV10": 0.236, "r²SCAN": 0.238, "PBEsol": 0.218}, {"member": "N in place of O, with a charge of −1", "note": "The potential steps by 0.14 V at the wall, and the periodic cell distorts that, which can move this charged defect's energies by about 0.07 eV.", "r²SCAN+rVV10": 0.068, "r²SCAN": 0.071, "PBEsol": 0.055}, {"member": "a proton bound to O, with a charge of +1", "note": "The potential steps by 0.14 V at the wall, and the periodic cell distorts that, which can move this charged defect's energies by about 0.07 eV.", "r²SCAN+rVV10": 0.161, "r²SCAN": 0.165, "PBEsol": 0.144}, {"member": "a vacancy of O, with a charge of +2", "note": "The potential steps by 0.14 V at the wall, and the periodic cell distorts that, which can move this charged defect's energies by about 0.14 eV.", "r²SCAN+rVV10": 0.428, "r²SCAN": 0.436, "PBEsol": 0.412}], "agreement": {"margin": 0.02, "all methods": {"on_each_member's_sign": {"agree": 4, "disagree": 0}, "on_each_pair's_order": {"agree": 6, "disagree": 0}}, "r²SCAN against r²SCAN+rVV10": {"on_each_member's_sign": {"agree": 4, "disagree": 0}, "on_each_pair's_order": {"agree": 6, "disagree": 0}, "mean_difference": 0.00425, "mean_absolute_difference_as_percent_of_the_mean_size": 1.9, "mean_absolute_difference_in_changes_between_members_as_percent_of_their_mean_size": 1.6}, "PBEsol against r²SCAN+rVV10": {"on_each_member's_sign": {"agree": 4, "disagree": 0}, "on_each_pair's_order": {"agree": 6, "disagree": 0}, "mean_difference": -0.016, "mean_absolute_difference_as_percent_of_the_mean_size": 7.2, "mean_absolute_difference_in_changes_between_members_as_percent_of_their_mean_size": 1.4}}}]}